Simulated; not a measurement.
{"material": "Fm-3m Au(110) on R-3m CaGa₂As₂(11-20)", "family": "metals on semiconductors and insulators", "design": {"substrate": "CaGa2As2", "film": "Au", "fit": 1}, "method": "One abrupt interface between two stoichiometric slabs in vacuum, at 0 K, with the film strained to the substrate. Indices are on the axes of each space group's standard setting. Each crystal was relaxed beforehand in r²SCAN+rVV10 in VASP. The learned potential PET-MAD ranked its faces and endings, and with D3 chose the arrangement, and but for magnetic metals and some other magnets set the film's thinning and inner displacements and each slab's far face, which DFT holds as they are. r²SCAN+rVV10 in our DFT code (PAW, 480 eV, dipole correction) relaxed up to 6 Å on each side of the interface, and the same atoms of each slab alone, for up to three pairs of endings. The values are those of the pair with the highest work of separation less the cost of its two cuts, which is the potential's less what the bare slabs gain in DFT. Band edges are those of the unstrained bulk crystals in HSE06, plus any spin–orbit shift from r²SCAN in VASP, lined up by the atoms' potentials in each slab's middle, and followed to the interface along any field there.", "check_against_measurements": {"summary": "The barriers were compared with published measurements on 249 pairs, whatever face was measured and with a pair's two barriers related by its measured gap, and were 0.45 eV off for electrons and 0.53 for holes (root mean square), with the largest misses on wide gaps. Their differences between two substrates under one metal beat predicting none, though for electrons only narrowly without the gaps of over 5 eV, but those between two metals on one substrate didn't: they were 0.44 eV off against 0.38, though 70% of those measured at 0.2 eV or more had the right sign. The works were compared with those of 62 pairs, mostly from liquid drops on ceramics or glass and then raised by 28% (the median by which the solid metals' calculated surface energies exceed their liquids' measured surface tensions), and were 0.76 J/m² too high on average, most of all on nitrides, SiC and diamond, and their differences were worse than predicting none (1.04 against 0.54 J/m²). The dipole is unchecked. Where two metals' barriers were calculated to differ by 0.65 eV or more, the measured difference was typically a third of that, so a ranking of metals is the calculation's, and may not hold in real contacts. The 25 electron barriers that were calculated at 0.6 eV or less, with 1.5 eV or more for holes, were 0.5 eV too low on average. About a fifth of the library was added after this comparison: most of its magnets, ordered alloys and semimetals, every crystal of over 24 atoms, and those with Pr, Nd or a noble gas. Eleven electron barriers with those metals, seven of them Cr's, were then 0.77 eV off, or 0.43 without Cr on BN, which was 2.2 eV too low. Three more were stopped unfinished.", "properties": {"electron barrier": {"bar": "missed, with an error in a change of substrate of 0.63 eV, against a bar of 0.40 and 1.31 for predicting no change", "least_change_taken_as_resolved": "0.65 eV"}, "hole barrier": {"bar": "missed, with an error in a change of substrate of 0.80 eV, against a bar of 0.40 and 1.71 for predicting no change", "least_change_taken_as_resolved": "0.8 eV"}}, "failed": {"a barrier's change between two metals on one substrate": "an error of 0.44 eV, against a bar of 0.40 and 0.38 for predicting no change", "work of separation": "an error in a change of 1.04 J/m², against a bar of 0.45 and 0.54 for predicting no change"}}, "known_limit": "Against measurements of liquid metals on crystals with a gap, this method's works of separation did worse than predicting no change. They are those of ideal, clean faces, and can be many times the measured ones, above all on diamond, SiC and nitrides. Our DFT code often warns that a k-mesh, which is shifted off Γ, lacks the crystal's symmetry. For 107 bulk crystals with that warning, the HSE06 gaps were within 0.1 eV of VASP's. Its effect on the slabs is untested.", "warnings": ["Nothing tests how far the two crystals would react in time, or whether this interface could be grown. Other faces, endings or oxygen contents can give very different values."], "caution": "Some of these results are doubtful; see the notes after them.", "substrate": {"formula": "CaGa2As2", "space_group": "R-3m", "lattice_lengths_A": [3.976, 3.976, 24.89], "face": "(11-20)", "cells_in_the_ending": 1, "outer_planes_before_relaxing": "CaGa₂As₂, CaGa₂As₂ at 2.0 Å", "on_the_relaxed_bare_face": "each element's outermost atom lies at a depth of 0.0 Å for As, 0.2 Å for Ca and 0.5 Å for Ga", "hse06_gap_eV": 0.4, "r2scan_rvv10_gap_without_spin_orbit_coupling_eV": 0.18, "spin_orbit_coupling_included": true, "bare_ionisation_energy_eV": 3.33, "bare_electron_affinity_eV": 2.92}, "film": {"formula": "Au", "space_group": "Fm-3m", "lattice_lengths_A": [4.112, 4.112, 4.112], "face": "(110)", "cells_in_the_ending": 1, "outer_planes_before_relaxing": "Au, Au at 1.5 Å, Au at 2.9 Å", "note": "The lattice lengths are the unstrained crystal's, and the bare levels the strained film's.", "bare_work_function_eV": 5.07}, "fit": "5 cells of Au(110) on 1 of CaGa₂As₂(11-20), with [1-11] along [1-100], in 57.1 Å² and 100 atoms; the film is strained by −1.1% and −3.3% in the plane and +3.6% along its normal", "values": {"electron_barrier_eV": 0.77, "hole_barrier_eV": -0.37, "work_of_separation_J_per_m2": 1.66, "shortest_distance_across_A": 2.49, "interface_dipole_eV": 1.38}, "standard_errors": {"electron_barrier_eV": 0.37, "hole_barrier_eV": 0.37, "interface_dipole_eV": 0.37}, "definitions": {"electron_barrier_eV": "The substrate's conduction edge less the Fermi level.", "hole_barrier_eV": "The Fermi level less the substrate's valence edge.", "work_of_separation_J_per_m2": "The energy to part the interface into two relaxed slabs, with the film still strained.", "shortest_distance_across_A": "The shortest distance between an atom of the substrate and one of the film.", "interface_dipole_eV": "How far joining raises the film's levels against the substrate's, from where a common vacuum level puts them.", "standard_errors": "Rough allowances for tied endings, a field in a slab, charge in r²SCAN's bands or a semimetal's gap on the k-mesh. They aren't statistical, and leave out the method's own error."}, "search": ["the learned potential PET-MAD, with D3's dispersion, relaxed 32 placings, and has a work of separation of 1.72 J/m² for this one", "CaGa₂As₂ ends, before relaxing and in one cell of its face, in CaGa₂As₂, CaGa₂As₂ at 2.0 Å"], "other_endings": [], "bonding": "shortest distance across 2.49 Å (Au–Ga, the film's atom first); contacts within 1.17 times their covalent radii and 0.7 Å of both atoms' shortest: Au–Ga 5.3 per nm² at 2.49–2.65 Å, Au–As 5.3 per nm² at 2.49–2.66 Å, Au–Ca 5.3 per nm² at 2.91–3.43 Å", "structure": {"cell_A": [[6.887, 0.0, 0.0], [2.296, 8.297, 0.0], [0.0, 0.0, 48.0]], "symbols": "Ca Ga Ga As As Ca Ga Ga As As Ca Ga Ga As As Ca Ga Ga As As Ca Ga Ga As As Ca Ga Ga As As Ca Ga Ga As As Ca Ga Ga As As Ca Ga Ga As As Ca Ga Ga As As Ca Ga Ga As As Ca Ga Ga As As Au Au Au Au Au Au Au Au Au Au Au Au Au Au Au Au Au Au Au Au Au Au Au Au Au Au Au Au Au Au Au Au Au Au Au Au Au Au Au Au", "substrate_atoms": 60, "positions_from_the_learned_potential_A": [[3.44, 0.0, 6.96], [1.52, 5.3, 7.2], [7.66, 2.98, 7.22], [5.64, 1.87, 6.74], [3.53, 6.44, 6.73], [9.18, 8.3, 8.74], [4.53, 5.37, 8.76], [4.65, 2.93, 8.77], [2.31, 1.91, 8.84], [6.88, 6.39, 8.83], [5.74, 8.29, 10.85], [8.07, 5.38, 10.84], [1.11, 2.93, 10.85], [5.72, 1.9, 10.84], [3.46, 6.39, 10.84], [2.3, 8.3, 12.81], [4.59, 5.36, 12.81], [4.59, 2.94, 12.81], [2.3, 1.92, 12.81], [6.89, 6.38, 12.81], [5.74, 8.3, 14.8], [8.03, 5.36, 14.8], [1.15, 2.94, 14.8], [5.74, 1.92, 14.8], [3.44, 6.38, 14.8], [2.3, 8.3, 16.79], [4.59, 5.36, 16.79], [4.59, 2.94, 16.79], [2.3, 1.92, 16.79], [6.89, 6.38, 16.79], [5.74, 8.3, 18.78], [8.03, 5.36, 18.78], [1.15, 2.94, 18.78], [5.74, 1.92, 18.78], [3.44, 6.38, 18.78], [2.3, 8.3, 20.77], [4.59, 5.36, 20.77], [4.59, 2.94, 20.77], [2.3, 1.92, 20.77], [6.89, 6.38, 20.77], [5.74, 8.3, 22.75], [8.03, 5.36, 22.75], [1.15, 2.94, 22.75], [5.74, 1.92, 22.75], [3.44, 6.38, 22.75], [2.29, 8.28, 24.76], [4.62, 5.38, 24.75], [4.59, 2.93, 24.75], [2.29, 1.93, 24.71], [6.9, 6.39, 24.74], [3.41, 0.07, 26.73], [8.04, 5.39, 26.79], [1.12, 2.97, 26.68], [5.76, 1.9, 26.74], [3.45, 6.35, 26.74], [2.43, 8.29, 28.87], [4.63, 5.56, 28.82], [4.55, 2.94, 28.62], [2.3, 2.01, 28.65], [6.85, 6.54, 28.6], [7.68, 4.74, 41.27], [0.79, 2.25, 39.9], [7.68, 4.74, 38.3], [0.79, 2.25, 36.81], [7.67, 4.73, 35.31], [0.79, 2.23, 33.75], [7.69, 4.69, 32.3], [0.84, 2.35, 30.69], [3.09, 8.06, 41.27], [3.09, 5.57, 39.9], [3.08, 8.06, 38.3], [3.08, 5.57, 36.81], [3.09, 8.07, 35.29], [3.07, 5.56, 33.81], [3.08, 8.08, 32.24], [3.1, 5.63, 30.79], [3.09, 3.08, 41.27], [3.09, 0.59, 39.9], [3.08, 3.08, 38.3], [3.08, 0.59, 36.81], [3.08, 3.06, 35.3], [3.11, 0.61, 33.74], [3.11, 3.09, 32.27], [3.09, 0.52, 30.75], [5.38, 6.4, 41.27], [5.38, 3.91, 39.9], [5.38, 6.4, 38.3], [5.38, 3.91, 36.81], [5.38, 6.41, 35.31], [5.38, 3.9, 33.77], [5.35, 6.38, 32.33], [5.43, 3.89, 30.75], [5.38, 1.42, 41.27], [7.68, 7.23, 39.9], [5.38, 1.42, 38.3], [7.68, 7.23, 36.81], [5.38, 1.42, 35.28], [7.69, 7.25, 33.77], [5.42, 1.43, 32.13], [7.63, 7.1, 30.9]], "relaxed_positions_A": [[3.44, 0.0, 6.96], [1.52, 5.3, 7.2], [7.66, 2.98, 7.22], [5.64, 1.87, 6.74], [3.53, 6.44, 6.73], [9.18, 8.3, 8.74], [4.53, 5.37, 8.76], [4.65, 2.93, 8.77], [2.31, 1.91, 8.84], [6.88, 6.39, 8.83], [5.74, 8.29, 10.85], [8.07, 5.38, 10.84], [1.11, 2.93, 10.85], [5.72, 1.9, 10.84], [3.46, 6.39, 10.84], [2.3, 8.3, 12.81], [4.59, 5.36, 12.81], [4.59, 2.94, 12.81], [2.3, 1.92, 12.81], [6.89, 6.38, 12.81], [5.74, 8.3, 14.8], [8.03, 5.36, 14.8], [1.15, 2.94, 14.8], [5.74, 1.92, 14.8], [3.44, 6.38, 14.8], [2.3, 8.3, 16.79], [4.59, 5.36, 16.79], [4.59, 2.94, 16.79], [2.3, 1.92, 16.79], [6.89, 6.38, 16.79], [5.74, 8.3, 18.78], [8.03, 5.36, 18.78], [1.15, 2.94, 18.78], [5.74, 1.92, 18.78], [3.44, 6.38, 18.78], [2.3, 8.3, 20.77], [4.59, 5.36, 20.77], [4.59, 2.94, 20.77], [2.3, 1.92, 20.77], [6.89, 6.38, 20.77], [5.74, 8.3, 22.75], [8.03, 5.36, 22.75], [1.15, 2.94, 22.75], [5.74, 1.92, 22.75], [3.44, 6.38, 22.75], [2.3, 8.28, 24.75], [4.62, 5.37, 24.74], [4.58, 2.93, 24.74], [2.29, 1.92, 24.72], [6.9, 6.38, 24.75], [3.42, 0.05, 26.73], [8.04, 5.38, 26.79], [1.12, 2.96, 26.68], [5.76, 1.91, 26.75], [3.46, 6.33, 26.75], [2.44, 8.29, 28.86], [4.64, 5.59, 28.83], [4.54, 2.96, 28.61], [2.32, 1.99, 28.68], [6.87, 6.54, 28.62], [7.68, 4.74, 41.27], [0.79, 2.25, 39.9], [7.67, 4.74, 38.3], [0.79, 2.25, 36.81], [7.66, 4.73, 35.31], [0.78, 2.23, 33.75], [7.68, 4.7, 32.32], [0.81, 2.4, 30.67], [3.09, 8.06, 41.27], [3.08, 5.57, 39.9], [3.08, 8.06, 38.3], [3.08, 5.57, 36.81], [3.1, 8.07, 35.27], [3.06, 5.56, 33.82], [3.07, 8.1, 32.23], [3.08, 5.64, 30.79], [3.09, 3.08, 41.27], [3.08, 0.59, 39.9], [3.08, 3.08, 38.3], [3.08, 0.59, 36.81], [3.07, 3.06, 35.29], [3.11, 0.61, 33.72], [3.09, 3.09, 32.26], [3.06, 0.52, 30.77], [5.38, 6.4, 41.27], [5.38, 3.91, 39.9], [5.38, 6.4, 38.3], [5.38, 3.91, 36.81], [5.39, 6.42, 35.29], [5.36, 3.89, 33.77], [5.33, 6.38, 32.34], [5.4, 3.92, 30.74], [5.38, 1.42, 41.27], [7.68, 7.23, 39.9], [5.38, 1.42, 38.3], [7.67, 7.23, 36.81], [5.38, 1.43, 35.28], [7.69, 7.26, 33.78], [5.42, 1.45, 32.09], [7.62, 7.13, 30.92]], "largest_force_eV_per_A": 0.036}, "notes_on_the_results": {"warnings": ["The Fermi level has reached r²SCAN's own valence band, whose carriers hold it back, so the barriers are less sure. The edges are read just behind the relaxed atoms.", "A negative barrier's size isn't reliable, since the edges were corrected after the charge had settled, and the k-mesh misses the band's extremum. It means that there is little or no barrier, and that the other is about the gap."]}, "run_times": ["structure search with the learned potential PET-MAD and D3 (100 atoms): 138 s on 16 vCPUs (AMD EPYC).", "r²SCAN+rVV10 potentials and edges of a bulk crystal in our DFT code (5 atoms): 6 s on 16 vCPUs (AMD EPYC).", "HSE06 band edges of a bulk crystal in our DFT code (5 atoms): 18 s on 16 vCPUs (AMD EPYC).", "r²SCAN+rVV10 relaxation of a slab in our DFT code, 3 runs (40 to 100 atoms): 37 to 313 s each on 16 vCPUs (AMD EPYC).", "r²SCAN+rVV10 single point of a slab in our DFT code, 3 runs (40 to 100 atoms): 45 to 353 s each on 16 vCPUs (AMD EPYC)."]}